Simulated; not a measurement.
{"material": "F-43m CdS(100) on P6₃/mmc MoTe₂(0001)", "family": "junctions of semiconductors and insulators", "design": {"substrate": "MoTe2", "film": "CdS F-43m", "fit": 1}, "method": "One abrupt interface between two stoichiometric slabs in vacuum, at 0 K, with the film strained to the substrate. Indices are on the axes of each space group's standard setting. Each crystal was relaxed beforehand in r²SCAN+rVV10 in VASP. The learned potential PET-MAD ranked its faces and endings, and with D3 chose the arrangement, and but for magnetic metals and some other magnets set the film's thinning and inner displacements and each slab's far face, which DFT holds as they are. r²SCAN+rVV10 in our DFT code (PAW, 480 eV, dipole correction) relaxed up to 6 Å on each side of the interface, and the same atoms of each slab alone, for up to three pairs of endings. The values are those of the pair with the highest work of separation less the cost of its two cuts, which is the potential's less what the bare slabs gain in DFT. Band edges are those of the unstrained bulk crystals in HSE06, plus any spin–orbit shift from r²SCAN in VASP, lined up by the atoms' potentials in each slab's middle, and followed to the interface along any field there.", "check_against_measurements": {"summary": "The valence offsets were compared with published measurements on 103 pairs, whatever face was measured, and the conduction offsets on 40, many of them derived from measured gaps. They were 0.91 and 0.93 eV off (root mean square). Half of the valence offsets were within 0.38 eV, but 19 missed by over 1 eV, and the worst by 3.9 eV. Sorted afterwards, those with a face that is said to be made neutral by a partly filled plane, or with a warning of a field, did no better than predicting no change, and those with a gap of over 6 eV were about 1.2 eV off. The work and the dipole are unchecked. About a fifth of the library was added after this comparison: most of its magnets, ordered alloys and semimetals, every crystal of over 24 atoms, and those with Pr, Nd or a noble gas.", "properties": {"valence offset": {"bar": "missed, with a mean error in a change of 0.92 eV, against a bar of 0.35 and 1.76 for predicting no change", "least_change_taken_as_resolved": "0.95 eV"}, "conduction offset": {"bar": "missed, with a mean error in a change of 0.70 eV, against a bar of 0.35 and 1.42 for predicting no change", "least_change_taken_as_resolved": "0.95 eV"}}}, "known_limit": "Our DFT code often warns that a k-mesh, which is shifted off Γ, lacks the crystal's symmetry. For 107 bulk crystals with that warning, the HSE06 gaps were within 0.1 eV of VASP's. Its effect on the slabs is untested.", "warnings": ["Nothing tests how far the two crystals would react in time, or whether this interface could be grown. Other faces, endings or oxygen contents can give very different values."], "caution": "Some of these results are doubtful; see the notes after them.", "substrate": {"formula": "MoTe2", "space_group": "P6_3/mmc", "lattice_lengths_A": [3.546, 3.546, 14.239], "face": "(0001)", "cells_in_the_ending": 1, "outer_planes_before_relaxing": "Te, Mo at 1.8 Å", "on_the_relaxed_bare_face": "each element's outermost atom lies at a depth of 0.0 Å for Te and 1.8 Å for Mo", "hse06_gap_eV": 1.21, "r2scan_rvv10_gap_without_spin_orbit_coupling_eV": 0.9, "spin_orbit_coupling_included": true, "bare_ionisation_energy_eV": 5.14, "bare_electron_affinity_eV": 3.93}, "film": {"formula": "CdS", "space_group": "F-43m", "lattice_lengths_A": [5.862, 5.862, 5.862], "face": "(100)", "cells_in_the_ending": 2, "outer_planes_before_relaxing": "Cd, S₂ at 1.5 Å, Cd₂ at 2.9 Å", "on_the_relaxed_bare_face": "each element's outermost atom lies at a depth of 0.0 Å for Cd and 0.2 Å for S", "note": "The lattice lengths are the unstrained crystal's, and the bare levels the strained film's.", "hse06_gap_eV": 2.11, "r2scan_rvv10_gap_without_spin_orbit_coupling_eV": 1.5, "spin_orbit_coupling_included": true, "bare_ionisation_energy_eV": 6.29, "bare_electron_affinity_eV": 4.18}, "fit": "6 cells of CdS(100) on 10 of MoTe₂(0001), with [010] along [1-100], in 108.9 Å² and 216 atoms; the film is strained by +4.8% and +0.8% in the plane and −4.6% along its normal", "values": {"valence_offset_eV": -0.69, "conduction_offset_eV": 0.21, "work_of_separation_J_per_m2": 0.33, "shortest_distance_across_A": 3.12, "interface_dipole_eV": 0.45, "alignment": "straddling (type I), with the lower conduction edge in MoTe₂ and the higher valence edge in MoTe₂"}, "standard_errors": {}, "definitions": {"valence_offset_eV": "The film's valence edge less the substrate's.", "conduction_offset_eV": "The film's conduction edge less the substrate's.", "work_of_separation_J_per_m2": "The energy to part the interface into two relaxed slabs, with the film still strained.", "shortest_distance_across_A": "The shortest distance between an atom of the substrate and one of the film.", "interface_dipole_eV": "How far joining raises the film's levels against the substrate's, from where a common vacuum level puts them."}, "search": ["the learned potential PET-MAD, with D3's dispersion, relaxed 32 placings of 2 pairs of endings, and has a work of separation of 0.38 J/m² for this one", "MoTe₂ ends, before relaxing and in one cell of its face, in Te, Mo at 1.8 Å", "CdS(100) is made neutral by a partly filled outer plane, and ends, before relaxing and in 2 cells of its face, in Cd, S₂ at 1.5 Å, Cd₂ at 2.9 Å"], "other_endings": ["in the same DFT with CdS ending in S, Cd₂ at 1.5 Å, S₂ at 2.9 Å, which ranks 0.44 J/m² behind: valence offset −2.07 eV, conduction offset −1.17 eV, dipole +0.60 eV and work of separation 0.18 J/m², with a bare ionisation energy of 7.80 eV for CdS and S–Te nearest across (its joined cell's furthest atom, of Cd, moved 0.52 Å; less sure, for charge in r²SCAN's own bands)"], "bonding": "shortest distance across 3.12 Å (Cd–Te, the film's atom first); contacts within 1.17 times their covalent radii and 0.7 Å of both atoms' shortest: Cd–Te 1.8 per nm² at 3.12–3.19 Å", "structure": {"cell_A": [[0.0, 6.142, 0.0], [-17.729, 0.0, 0.0], [0.0, 0.0, 61.44]], "symbols": "Te Mo Te Te Mo Te Te Mo Te Te Mo Te Te Mo Te Te Mo Te Te Mo Te Te Mo Te Te Mo Te Te Mo Te Te Mo Te Te Mo Te Te Mo Te Te Mo Te Te Mo Te Te Mo Te Te Mo Te Te Mo Te Te Mo Te Te Mo Te Te Mo Te Te Mo Te Te Mo Te Te Mo Te Te Mo Te Te Mo Te Te Mo Te Te Mo Te Te Mo Te Te Mo Te Te Mo Te Te Mo Te Te Mo Te Te Mo Te Te Mo Te Te Mo Te Te Mo Te Te Mo Te Te Mo Te Te Mo Te Cd S S Cd Cd S S Cd Cd S S Cd Cd S S Cd Cd S S Cd Cd S S Cd Cd S S Cd Cd S S Cd Cd S S Cd Cd S S Cd Cd S S Cd Cd S S Cd Cd S S Cd Cd S S Cd Cd S S Cd Cd S S Cd Cd S S Cd Cd S S Cd Cd S S Cd Cd S S Cd Cd S S Cd Cd S S Cd Cd S S Cd Cd S S Cd", "substrate_atoms": 120, "positions_from_the_learned_potential_A": [[-12.42, 1.02, 6.72], [-14.19, 2.05, 8.51], [-12.42, 1.02, 10.3], [-14.18, 2.05, 13.78], [-12.41, 1.02, 15.58], [-14.18, 2.05, 17.37], [-12.41, 1.02, 20.9], [-14.18, 2.05, 22.7], [-12.41, 1.02, 24.49], [-14.17, 2.04, 27.97], [-12.39, 1.02, 29.76], [-14.18, 2.04, 31.52], [-14.19, 4.09, 6.72], [-15.96, 5.12, 8.51], [-14.19, 4.09, 10.3], [-15.96, 5.12, 13.78], [-14.18, 4.09, 15.58], [-15.96, 5.12, 17.37], [-14.18, 4.09, 20.9], [-15.96, 5.12, 22.7], [-14.18, 4.09, 24.49], [-15.95, 5.11, 27.97], [-14.17, 4.11, 29.76], [-15.95, 5.11, 31.57], [-8.87, 1.02, 6.72], [-10.64, 2.05, 8.51], [-8.87, 1.02, 10.3], [-10.64, 2.05, 13.78], [-8.86, 1.02, 15.58], [-10.64, 2.05, 17.37], [-8.86, 1.02, 20.9], [-10.64, 2.05, 22.7], [-8.86, 1.02, 24.49], [-10.62, 2.05, 27.97], [-8.86, 1.01, 29.77], [-10.63, 2.06, 31.56], [-10.64, 4.09, 6.72], [-12.42, 5.12, 8.51], [-10.64, 4.09, 10.3], [-12.41, 5.12, 13.78], [-10.64, 4.09, 15.58], [-12.41, 5.12, 17.37], [-10.64, 4.09, 20.9], [-12.41, 5.12, 22.7], [-10.64, 4.09, 24.49], [-12.4, 5.12, 27.96], [-10.63, 4.1, 29.76], [-12.39, 5.13, 31.56], [-5.32, 1.02, 6.72], [-7.1, 2.05, 8.51], [-5.32, 1.02, 10.3], [-7.09, 2.05, 13.78], [-5.32, 1.02, 15.58], [-7.09, 2.05, 17.37], [-5.32, 1.02, 20.9], [-7.09, 2.05, 22.7], [-5.32, 1.02, 24.49], [-7.08, 2.04, 27.98], [-5.31, 1.01, 29.77], [-7.08, 2.03, 31.56], [-7.1, 4.09, 6.72], [-8.87, 5.12, 8.51], [-7.1, 4.09, 10.3], [-8.86, 5.12, 13.78], [-7.09, 4.09, 15.58], [-8.86, 5.12, 17.37], [-7.09, 4.09, 20.9], [-8.86, 5.12, 22.7], [-7.09, 4.09, 24.49], [-8.85, 5.11, 27.97], [-7.08, 4.09, 29.77], [-8.85, 5.11, 31.57], [-1.78, 1.02, 6.72], [-3.55, 2.05, 8.51], [-1.78, 1.02, 10.3], [-3.55, 2.05, 13.78], [-1.77, 1.02, 15.58], [-3.55, 2.05, 17.37], [-1.77, 1.02, 20.9], [-3.55, 2.05, 22.7], [-1.77, 1.02, 24.49], [-3.54, 2.05, 27.98], [-1.75, 1.02, 29.76], [-3.53, 2.06, 31.53], [-3.55, 4.09, 6.72], [-5.33, 5.12, 8.51], [-3.55, 4.09, 10.3], [-5.32, 5.12, 13.78], [-3.55, 4.09, 15.58], [-5.32, 5.12, 17.37], [-3.55, 4.09, 20.9], [-5.32, 5.12, 22.7], [-3.55, 4.09, 24.49], [-5.31, 5.11, 27.97], [-3.54, 4.11, 29.77], [-5.31, 5.11, 31.57], [-15.96, 1.02, 6.72], [-0.01, 2.05, 8.51], [-15.96, 1.02, 10.3], [0.0, 2.05, 13.78], [-15.96, 1.02, 15.58], [0.0, 2.05, 17.37], [-15.96, 1.02, 20.9], [0.0, 2.05, 22.7], [-15.96, 1.02, 24.49], [-17.72, 2.05, 27.97], [-15.96, 1.01, 29.76], [-17.71, 2.04, 31.57], [-0.0, 4.09, 6.72], [-1.78, 5.12, 8.51], [-0.01, 4.09, 10.3], [-1.77, 5.12, 13.78], [0.0, 4.09, 15.58], [-1.77, 5.12, 17.37], [0.0, 4.09, 20.9], [-1.77, 5.12, 22.7], [0.0, 4.09, 24.49], [-1.76, 5.12, 27.97], [-17.72, 4.09, 29.77], [-1.76, 5.13, 31.57], [-17.49, 5.07, 54.72], [-4.03, 3.41, 54.57], [-1.38, 0.6, 54.56], [-5.66, 2.01, 53.17], [-2.71, 5.07, 53.12], [-4.2, 0.47, 51.72], [-1.21, 3.54, 51.72], [-5.66, 5.08, 50.33], [-2.71, 2.01, 50.33], [-4.18, 3.54, 48.93], [-1.23, 0.47, 48.93], [-17.48, 2.01, 47.54], [-2.71, 5.08, 47.54], [-4.18, 0.47, 46.14], [-1.23, 3.54, 46.14], [-17.48, 5.08, 44.74], [-2.71, 2.01, 44.74], [-4.18, 3.54, 43.34], [-1.23, 0.47, 43.34], [-5.66, 2.01, 41.94], [-2.71, 5.08, 41.94], [-4.18, 0.47, 40.55], [-1.23, 3.54, 40.55], [-17.48, 5.08, 39.15], [-2.71, 2.01, 39.15], [-4.17, 3.54, 37.76], [-1.24, 0.47, 37.76], [-17.49, 2.02, 36.38], [-2.7, 5.08, 36.33], [-4.34, 0.33, 34.94], [-1.08, 3.67, 34.91], [-2.72, 2.01, 34.63], [-11.58, 5.07, 54.72], [-15.85, 3.41, 54.57], [-13.2, 0.6, 54.56], [-17.48, 2.01, 53.17], [-14.53, 5.07, 53.12], [-16.02, 0.47, 51.72], [-13.03, 3.54, 51.72], [-17.48, 5.08, 50.33], [-14.53, 2.01, 50.33], [-16.0, 3.54, 48.93], [-13.05, 0.47, 48.93], [-11.57, 2.01, 47.54], [-14.53, 5.08, 47.54], [-16.0, 0.47, 46.14], [-13.05, 3.54, 46.14], [-11.57, 5.08, 44.74], [-14.53, 2.01, 44.74], [-16.0, 3.54, 43.34], [-13.05, 0.47, 43.34], [-17.48, 2.01, 41.94], [-14.53, 5.08, 41.94], [-16.0, 0.47, 40.55], [-13.05, 3.54, 40.55], [-11.57, 5.08, 39.15], [-14.53, 2.01, 39.15], [-15.98, 3.55, 37.76], [-13.06, 0.48, 37.75], [-11.57, 2.0, 36.37], [-14.53, 5.09, 36.33], [-16.16, 0.36, 34.93], [-12.88, 3.69, 34.94], [-14.52, 2.02, 34.62], [-5.67, 5.07, 54.72], [-9.94, 3.41, 54.57], [-7.29, 0.6, 54.56], [-11.57, 2.01, 53.17], [-8.62, 5.07, 53.12], [-10.11, 0.47, 51.72], [-7.12, 3.54, 51.72], [-11.57, 5.08, 50.33], [-8.62, 2.01, 50.33], [-10.09, 3.54, 48.93], [-7.14, 0.47, 48.93], [-5.66, 2.01, 47.54], [-8.62, 5.08, 47.54], [-10.09, 0.47, 46.14], [-7.14, 3.54, 46.14], [-5.66, 5.08, 44.74], [-8.62, 2.01, 44.74], [-10.09, 3.54, 43.34], [-7.14, 0.47, 43.34], [-11.57, 2.01, 41.94], [-8.62, 5.08, 41.94], [-10.09, 0.47, 40.55], [-7.14, 3.54, 40.55], [-5.66, 5.08, 39.15], [-8.62, 2.01, 39.15], [-10.08, 3.54, 37.75], [-7.15, 0.48, 37.76], [-5.67, 2.02, 36.37], [-8.62, 5.09, 36.34], [-10.22, 0.35, 34.91], [-6.98, 3.71, 34.94], [-8.6, 2.03, 34.62]], "relaxed_positions_A": [[-12.42, 1.02, 6.72], [-14.19, 2.05, 8.51], [-12.42, 1.02, 10.3], [-14.18, 2.05, 13.78], [-12.41, 1.02, 15.58], [-14.18, 2.05, 17.37], [-12.41, 1.02, 20.9], [-14.18, 2.05, 22.7], [-12.41, 1.02, 24.49], [-14.18, 2.04, 27.98], [-12.38, 1.01, 29.75], [-14.18, 2.03, 31.5], [-14.19, 4.09, 6.72], [-15.96, 5.12, 8.51], [-14.19, 4.09, 10.3], [-15.96, 5.12, 13.78], [-14.18, 4.09, 15.58], [-15.96, 5.12, 17.37], [-14.18, 4.09, 20.9], [-15.96, 5.12, 22.7], [-14.18, 4.09, 24.49], [-15.95, 5.1, 27.96], [-14.17, 4.11, 29.75], [-15.95, 5.09, 31.56], [-8.87, 1.02, 6.72], [-10.64, 2.05, 8.51], [-8.87, 1.02, 10.3], [-10.64, 2.05, 13.78], [-8.86, 1.02, 15.58], [-10.64, 2.05, 17.37], [-8.86, 1.02, 20.9], [-10.64, 2.05, 22.7], [-8.86, 1.02, 24.49], [-10.62, 2.05, 27.96], [-8.86, 1.01, 29.76], [-10.63, 2.06, 31.55], [-10.64, 4.09, 6.72], [-12.42, 5.12, 8.51], [-10.64, 4.09, 10.3], [-12.41, 5.12, 13.78], [-10.64, 4.09, 15.58], [-12.41, 5.12, 17.37], [-10.64, 4.09, 20.9], [-12.41, 5.12, 22.7], [-10.64, 4.09, 24.49], [-12.4, 5.12, 27.95], [-10.63, 4.1, 29.76], [-12.4, 5.12, 31.56], [-5.32, 1.02, 6.72], [-7.1, 2.05, 8.51], [-5.32, 1.02, 10.3], [-7.09, 2.05, 13.78], [-5.32, 1.02, 15.58], [-7.09, 2.05, 17.37], [-5.32, 1.02, 20.9], [-7.09, 2.05, 22.7], [-5.32, 1.02, 24.49], [-7.08, 2.03, 27.98], [-5.32, 0.99, 29.77], [-7.09, 2.02, 31.55], [-7.1, 4.09, 6.72], [-8.87, 5.12, 8.51], [-7.1, 4.09, 10.3], [-8.86, 5.12, 13.78], [-7.09, 4.09, 15.58], [-8.86, 5.12, 17.37], [-7.09, 4.09, 20.9], [-8.86, 5.12, 22.7], [-7.09, 4.09, 24.49], [-8.85, 5.11, 27.97], [-7.08, 4.08, 29.77], [-8.86, 5.1, 31.56], [-1.78, 1.02, 6.72], [-3.55, 2.05, 8.51], [-1.78, 1.02, 10.3], [-3.55, 2.05, 13.78], [-1.77, 1.02, 15.58], [-3.55, 2.05, 17.37], [-1.77, 1.02, 20.9], [-3.55, 2.05, 22.7], [-1.77, 1.02, 24.49], [-3.54, 2.04, 27.98], [-1.75, 1.02, 29.76], [-3.53, 2.06, 31.52], [-3.55, 4.09, 6.72], [-5.33, 5.12, 8.51], [-3.55, 4.09, 10.3], [-5.32, 5.12, 13.78], [-3.55, 4.09, 15.58], [-5.32, 5.12, 17.37], [-3.55, 4.09, 20.9], [-5.32, 5.12, 22.7], [-3.55, 4.09, 24.49], [-5.32, 5.11, 27.96], [-3.54, 4.12, 29.76], [-5.32, 5.1, 31.58], [-15.96, 1.02, 6.72], [-0.01, 2.05, 8.51], [-15.96, 1.02, 10.3], [0.0, 2.05, 13.78], [-15.96, 1.02, 15.58], [0.0, 2.05, 17.37], [-15.96, 1.02, 20.9], [0.0, 2.05, 22.7], [-15.96, 1.02, 24.49], [-17.72, 2.04, 27.96], [-15.97, 1.0, 29.76], [-17.71, 2.04, 31.56], [-0.0, 4.09, 6.72], [-1.78, 5.12, 8.51], [-0.01, 4.09, 10.3], [-1.77, 5.12, 13.78], [0.0, 4.09, 15.58], [-1.77, 5.12, 17.37], [0.0, 4.09, 20.9], [-1.77, 5.12, 22.7], [0.0, 4.09, 24.49], [-1.76, 5.12, 27.97], [-17.72, 4.08, 29.76], [-1.76, 5.13, 31.56], [-17.48, 5.08, 54.75], [-4.03, 3.42, 54.6], [-1.38, 0.61, 54.59], [-5.66, 2.01, 53.19], [-2.71, 5.08, 53.15], [-4.2, 0.48, 51.75], [-1.21, 3.55, 51.75], [-5.66, 5.09, 50.36], [-2.7, 2.02, 50.36], [-4.18, 3.55, 48.96], [-1.23, 0.48, 48.96], [-17.48, 2.02, 47.56], [-2.7, 5.09, 47.56], [-4.18, 0.48, 46.17], [-1.23, 3.55, 46.17], [-17.48, 5.09, 44.77], [-2.7, 2.02, 44.77], [-4.18, 3.55, 43.37], [-1.23, 0.48, 43.37], [-5.66, 2.02, 41.97], [-2.7, 5.09, 41.97], [-4.18, 0.48, 40.57], [-1.23, 3.55, 40.57], [-17.48, 5.09, 39.18], [-2.7, 2.02, 39.18], [-4.17, 3.55, 37.79], [-1.24, 0.48, 37.79], [-17.48, 2.02, 36.4], [-2.69, 5.08, 36.36], [-4.35, 0.32, 34.98], [-1.08, 3.67, 34.94], [-2.73, 2.01, 34.61], [-11.58, 5.08, 54.75], [-15.85, 3.42, 54.6], [-13.2, 0.61, 54.59], [-17.48, 2.01, 53.19], [-14.53, 5.08, 53.15], [-16.02, 0.48, 51.75], [-13.03, 3.55, 51.75], [-17.48, 5.09, 50.36], [-14.52, 2.02, 50.36], [-16.0, 3.55, 48.96], [-13.05, 0.48, 48.96], [-11.57, 2.02, 47.56], [-14.52, 5.09, 47.56], [-16.0, 0.48, 46.17], [-13.05, 3.55, 46.17], [-11.57, 5.09, 44.77], [-14.52, 2.02, 44.77], [-16.0, 3.55, 43.37], [-13.05, 0.48, 43.37], [-17.48, 2.02, 41.97], [-14.52, 5.09, 41.97], [-16.0, 0.48, 40.57], [-13.05, 3.55, 40.57], [-11.57, 5.09, 39.18], [-14.52, 2.02, 39.18], [-15.98, 3.55, 37.79], [-13.06, 0.49, 37.78], [-11.56, 2.01, 36.39], [-14.53, 5.1, 36.35], [-16.16, 0.36, 34.96], [-12.88, 3.7, 34.97], [-14.52, 2.03, 34.6], [-5.67, 5.08, 54.75], [-9.94, 3.42, 54.6], [-7.29, 0.61, 54.59], [-11.57, 2.01, 53.19], [-8.62, 5.08, 53.15], [-10.11, 0.48, 51.75], [-7.12, 3.55, 51.75], [-11.57, 5.09, 50.36], [-8.61, 2.02, 50.36], [-10.09, 3.55, 48.96], [-7.14, 0.48, 48.96], [-5.66, 2.02, 47.56], [-8.61, 5.09, 47.56], [-10.09, 0.48, 46.17], [-7.14, 3.55, 46.17], [-5.66, 5.09, 44.77], [-8.61, 2.02, 44.77], [-10.09, 3.55, 43.37], [-7.14, 0.48, 43.37], [-11.57, 2.02, 41.97], [-8.61, 5.09, 41.97], [-10.09, 0.48, 40.57], [-7.14, 3.55, 40.57], [-5.66, 5.09, 39.18], [-8.61, 2.02, 39.18], [-10.08, 3.55, 37.78], [-7.15, 0.49, 37.79], [-5.66, 2.02, 36.4], [-8.62, 5.09, 36.37], [-10.22, 0.35, 34.93], [-6.98, 3.72, 34.96], [-8.59, 2.03, 34.61]], "largest_force_eV_per_A": 0.026}, "notes_on_the_results": {"warnings": ["CdS's bare levels, and so the dipole, are those of its partly filled plane, and may be far from a real surface's. So may the line-up, where the crystals hardly bond.", "Alone, the slab of CdS has rearranged, moving an atom of Cd by 1.2 Å, much as in the joined cell. Its bare levels are that slab's, and the work is measured against it."]}, "run_times": ["structure search with the learned potential PET-MAD and D3 (216 atoms): 295 s on 16 vCPUs (AMD EPYC).", "r²SCAN+rVV10 potentials and edges of a bulk crystal in our DFT code, 2 runs (2 to 6 atoms): 4 to 13 s each on 16 vCPUs (AMD EPYC, Intel Xeon).", "HSE06 band edges of a bulk crystal in our DFT code, 2 runs (2 to 6 atoms): 7 to 31 s each on 16 vCPUs (Intel Xeon).", "r²SCAN+rVV10 relaxation of a slab in our DFT code, 2 runs (216 atoms): 547 to 937 s each on 60 vCPUs (AMD EPYC).", "r²SCAN+rVV10 single point of a slab in our DFT code, 2 runs (216 atoms): 235 to 264 s each on 60 vCPUs (AMD EPYC).", "r²SCAN+rVV10 relaxation of a slab in our DFT code, 3 runs (96 to 120 atoms): 97 to 223 s each on 16 vCPUs (AMD EPYC, Intel Xeon).", "r²SCAN+rVV10 single point of a slab in our DFT code, 3 runs (96 to 120 atoms): 70 to 134 s each on 16 vCPUs (AMD EPYC)."]}